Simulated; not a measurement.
{"series": "The (305)[010] symmetric tilt boundary in C11b crystals", "what_changes": "the crystal", "about": "These values are gathered from the members' own records, and the series may have further members that aren't given here. A pair of members is compared in the methods that have both. The methods disagree on it if two put it in opposite orders, each by more than any stated margin, and it's otherwise too close to tell if one is within that margin. Signs are counted likewise. A percentage is null where the mean size is within the margin. Agreement between methods doesn't show that they're right.", "quantities": [{"quantity": "the boundary's energy, in J/m²", "methods_and_checks": ["DFT at 0 K in the DFT code, on the lowest form that a search with potentials found, but for any that was set aside. r²SCAN relaxed it, and PBEsol and RPBE are single points, scaled to their own bulk volumes. The boundary has the crystal's own composition. The parted faces keep the boundary's repeat, or a small multiple of it, with no larger reconstruction, and may keep part of the boundary. A larger repeat or a further search may find a weaker cut. Our energies of conducting compounds' boundaries have no lab check, as we found no usable measurement."], "members": [{"member": "MoSi2", "note": "Few or none of the search's random starts led straight to this form, so a lower one may well exist.", "r²SCAN": 2.059, "PBEsol": 2.057, "RPBE": 1.847}, {"member": "WSi2", "note": "Few or none of the search's random starts led straight to this form, so a lower one may well exist.", "r²SCAN": 2.106, "PBEsol": 2.07, "RPBE": 1.864}], "agreement": {"margin": 0.02, "all methods": {"on_each_member's_sign": {"agree": 2, "disagree": 0}, "on_each_pair's_order": {"agree": 0, "disagree": 0, "too_close_to_tell": 1}}, "PBEsol against r²SCAN": {"on_each_member's_sign": {"agree": 2, "disagree": 0}, "on_each_pair's_order": {"agree": 0, "disagree": 0, "too_close_to_tell": 1}, "mean_difference": -0.019, "mean_absolute_difference_as_percent_of_the_mean_size": 0.9, "mean_absolute_difference_in_changes_between_members_as_percent_of_their_mean_size": 72.3}, "RPBE against r²SCAN": {"on_each_member's_sign": {"agree": 2, "disagree": 0}, "on_each_pair's_order": {"agree": 0, "disagree": 0, "too_close_to_tell": 1}, "mean_difference": -0.227, "mean_absolute_difference_as_percent_of_the_mean_size": 10.9, "mean_absolute_difference_in_changes_between_members_as_percent_of_their_mean_size": 63.8}}}, {"quantity": "the work of separation, in J/m²", "methods_and_checks": ["DFT at 0 K in the DFT code, on the lowest form that a search with potentials found, but for any that was set aside. r²SCAN relaxed it, and PBEsol and RPBE are single points, scaled to their own bulk volumes. The boundary has the crystal's own composition. The parted faces keep the boundary's repeat, or a small multiple of it, with no larger reconstruction, and may keep part of the boundary. A larger repeat or a further search may find a weaker cut. Our energies of conducting compounds' boundaries have no lab check, as we found no usable measurement."], "members": [{"member": "MoSi2", "note": "Few or none of the search's random starts led straight to this form, so a lower one may well exist.", "r²SCAN": 3.0, "PBEsol": 3.34, "RPBE": 2.54}, {"member": "WSi2", "note": "Few or none of the search's random starts led straight to this form, so a lower one may well exist.", "r²SCAN": 3.12, "PBEsol": 3.43, "RPBE": 2.63}], "agreement": {"margin": 0.04, "all methods": {"on_each_member's_sign": {"agree": 2, "disagree": 0}, "on_each_pair's_order": {"agree": 1, "disagree": 0}}, "PBEsol against r²SCAN": {"on_each_member's_sign": {"agree": 2, "disagree": 0}, "on_each_pair's_order": {"agree": 1, "disagree": 0}, "mean_difference": 0.325, "mean_absolute_difference_as_percent_of_the_mean_size": 10.6, "mean_absolute_difference_in_changes_between_members_as_percent_of_their_mean_size": 25.0}, "RPBE against r²SCAN": {"on_each_member's_sign": {"agree": 2, "disagree": 0}, "on_each_pair's_order": {"agree": 1, "disagree": 0}, "mean_difference": -0.475, "mean_absolute_difference_as_percent_of_the_mean_size": 15.5, "mean_absolute_difference_in_changes_between_members_as_percent_of_their_mean_size": 25.0}}}, {"quantity": "the excess volume, in Å³/Å²", "methods_and_checks": ["DFT at 0 K in the DFT code, on the lowest form that a search with potentials found, but for any that was set aside. r²SCAN relaxed it, and PBEsol and RPBE are single points, scaled to their own bulk volumes. The boundary has the crystal's own composition. The parted faces keep the boundary's repeat, or a small multiple of it, with no larger reconstruction, and may keep part of the boundary. A larger repeat or a further search may find a weaker cut. Our energies of conducting compounds' boundaries have no lab check, as we found no usable measurement."], "members": [{"member": "MoSi2", "note": "Few or none of the search's random starts led straight to this form, so a lower one may well exist.", "r²SCAN": 0.24}, {"member": "WSi2", "note": "Few or none of the search's random starts led straight to this form, so a lower one may well exist.", "r²SCAN": 0.25}]}]}